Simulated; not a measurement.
{"property": "how strain changes a point defect's energies", "host": "zinc-blende InP", "formula": "InP", "defect": "Be on a site of In paired with Mg on a site of In", "symbol": "Be_In–Mg_In", "method": "Plane-wave PAW DFT, in a supercell of 256 sites with one k-point away from Γ, Gaussian smearing of 0.01 eV and no symmetry, at 0 K and without vibrations, dispersion or spin–orbit coupling. Each charge starts from its own lowest site, structure and spin, which a search of many sites, rebonded shapes and random moves had found in r²SCAN and HSE06, without strain and with an older build. Other low shapes or spins were tried again here, and any that came lower was taken. HSE06 relaxed the atoms to 0.005 eV/Å without strain, and to 0.01 at each strain of the series. DD-r²SCAN and r²SCAN each moved the atoms again, without strain. Each method has its own lattice and elastic constants, and its cutoff's middle is 390 eV in HSE06, 450 eV in DD-r²SCAN and 450 eV in r²SCAN. DD-r²SCAN is a dielectric-dependent global hybrid on r²SCAN, whose 10.3% of exact exchange is the inverse of r²SCAN's optical permittivity. Each relaxed cell was searched for lower electronic states. A strained one starts from the unstrained structure and magnetic order, so another form may come lower under strain. Dipoles come from the stress less the perfect supercell's, averaged over the defect's own symmetry. Charged formation energies have Kumagai and Oba's correction, with r²SCAN's static permittivity and its slope in the strain. Their dipoles take the band edge's own slope, in place of the program's estimated offset.", "known_error": "Against measurements, and as a share of their mean size, HSE06 missed the volumes of 12 dopants in Si, Ge, GaAs and diamond by 20% on average, the pressure shifts of 16 levels in Si, Ge, GaAs and InP by 19%, and the traceless dipoles of 6 defects in Si and diamond by 26%, with every clear sign right. Most of those levels' shifts are largely the band's own. No other host was checked, and so no oxide or nitride.", "definitions": "Strain and stress are positive in tension. The conventional cell's a lies along x and its b in the plane of x and y, and tensors are listed as xx, yy, zz, yz, xz and xy. The elastic dipole is minus the formation energy's slope in the strain, with the atoms' chemical potentials fixed. The relaxation volume is that energy's slope in the pressure, where 1 Å³ is 6.24 meV/GPa. It's the crystal's change of volume at a fixed number of sites. An atom's listed neighbours are only its nearest, and may leave out bonds that are over about a tenth longer. A charged defect's values depend on where its electrons go, and have the Fermi level tied to the valence band's top unless they name the conduction band. Where a strain splits either edge, dipoles and slopes take its mean, while the series takes the highest valence state and the lowest conduction one. Under biaxial strain the crystal is a film on the named plane with a free face, and under uniaxial stress a bar along the named direction with free sides, both by linear elasticity. Slopes are for the printed orientation under each equivalent plane or direction. The series takes at each sign the one that lowers the energy most, as if the defect could turn. Each charge is oriented and turned by itself, so the difference of two charges' printed slopes needn't be a level's.", "notes": ["At the charge -2: In the search this pair lay above its separated parts at every Fermi level, so it isn't bound, and would last only while they can't move."], "host_crystal": {"space_group": "F-43m", "a_b_c_Å": {"HSE06": [5.902, 5.902, 5.902], "DD-r²SCAN": [5.892, 5.892, 5.892], "r²SCAN": [5.907, 5.907, 5.907]}, "volume_per_atom_Å3": {"HSE06": 25.7, "DD-r²SCAN": 25.57, "r²SCAN": 25.76}, "bulk_modulus_GPa": {"HSE06": 69, "DD-r²SCAN": 71, "r²SCAN": 68}, "elastic_constants_in_HSE06_GPa": {"C11": 100, "C12": 54, "C44": 47}, "band_gap_eV": {"HSE06": 1.36, "DD-r²SCAN": 1.53, "r²SCAN": 1.03}, "gap_under_pressure_meV_per_GPa": {"HSE06": 88.5, "DD-r²SCAN": 87.7, "r²SCAN": 85.5}, "dipole_to_add_per_unit_charge_for_the_conduction_band_in_HSE06_eV": [6.1, 6.1, 6.1, 0.0, 0.0, 0.0]}, "states": [{"charge": 0, "net_spin_μB": 0, "structure_in_HSE06": {"point_group_within_0.04_Å": "m", "in_words": "One Mg has 3 P at 2.47 to 2.49 Å, and lies 0.27 Å from a site of In, which in the perfect crystal has 4 neighbours at a mean 2.56 Å. One Be has 4 P at 2.18 to 2.22 Å, and lies 0.31 Å from a site of In, which in the perfect crystal has 4 neighbours at a mean 2.56 Å. The host's other largest moves are P by 0.98 Å, P by 0.96 Å and In by 0.46 Å.", "nearest_atoms_Å": ["Mg -0.05 -1.54 -1.54", "Be 0.05 1.54 1.54", "P 1.15 2.87 0.20", "P 1.15 0.20 2.87", "P -1.85 2.33 2.33", "P -1.86 0.74 0.74", "P 1.23 0.10 -2.87", "P 1.23 -2.87 0.10", "P -1.73 -2.84 -2.84", "In 0.05 4.74 4.74"]}, "Bader_charges_and_volumes_in_HSE06": "Mg +1.57 e and 8.7 Å³; Be +1.58 e and 2.8 Å³; the perfect host's In +0.99 e and 21.4 Å³; the perfect host's P -0.99 e and 30.0 Å³", "elastic_dipole_eV": {"HSE06": [-1.4, -6.1, -6.1, -1.7, 0.6, 0.6], "DD-r²SCAN": [-1.6, -6.5, -6.5, -2.2, 0.5, 0.5], "r²SCAN": [-1.7, -6.6, -6.6, -2.2, 0.5, 0.5]}, "relaxation_volume_Å3": {"HSE06": -10.5, "DD-r²SCAN": -11.0, "r²SCAN": -11.7}, "slopes_of_the_formation_energy": {"meV_per_%_of_biaxial_strain": {"(0 0 1), (0 1 0)": {"HSE06": 10, "DD-r²SCAN": 10, "r²SCAN": 11}, "(1 0 0)": {"HSE06": 106, "DD-r²SCAN": 114, "r²SCAN": 113}}, "meV_per_%_of_strain_under_uniaxial_stress": {"[1 1 0], [1 0 1]": {"HSE06": -1, "DD-r²SCAN": -1, "r²SCAN": 1}, "[1 -1 0], [1 0 -1]": {"HSE06": 11, "DD-r²SCAN": 10, "r²SCAN": 11}, "[0 1 1]": {"HSE06": 70, "DD-r²SCAN": 78, "r²SCAN": 78}, "[0 1 -1]": {"HSE06": 35, "DD-r²SCAN": 34, "r²SCAN": 34}}}}, {"charge": -2, "net_spin_μB": 0, "structure_in_HSE06": {"point_group_within_0.04_Å": "m", "in_words": "One Be has 4 P at 2.22 to 2.28 Å, and lies on a site of In, which in the perfect crystal has 4 neighbours at a mean 2.56 Å. One Mg has 4 P at 2.54 to 2.56 Å, and lies on a site of In, which in the perfect crystal has 4 neighbours at a mean 2.56 Å. The host's other largest moves are P by 0.32 Å, P by 0.30 Å and P by 0.30 Å.", "nearest_atoms_Å": ["Be 0.00 1.44 1.43", "Mg 0.00 -1.44 -1.43", "P -1.24 0.13 0.13", "P -1.27 2.75 2.75", "P 1.34 2.73 0.13", "P 1.34 0.13 2.73", "P 1.48 -2.96 -0.06", "P 1.48 -0.06 -2.96", "P -1.41 -2.94 -2.94"]}, "Bader_charges_and_volumes_in_HSE06": "Be +1.58 e and 2.8 Å³; Mg +1.60 e and 7.0 Å³", "elastic_dipole_eV": {"HSE06": [-12.1, -11.6, -11.6, 0.2, 0.0, 0.0], "DD-r²SCAN": [-12.1, -11.6, -11.6, 0.2, 0.0, 0.0], "r²SCAN": [-12.1, -11.6, -11.6, 0.1, 0.0, 0.0]}, "relaxation_volume_Å3": {"HSE06": -27.3, "DD-r²SCAN": -26.5, "r²SCAN": -27.6}, "relaxation_volume_with_the_Fermi_level_at_the_conduction_band_Å3": {"HSE06": -55.7, "DD-r²SCAN": -54.6, "r²SCAN": -55.0}, "slopes_of_the_formation_energy": {"meV_per_%_of_biaxial_strain": {"(0 0 1), (0 1 0)": {"HSE06": 113, "DD-r²SCAN": 110, "r²SCAN": 110}, "(1 0 0)": {"HSE06": 103, "DD-r²SCAN": 100, "r²SCAN": 100}}, "meV_per_%_of_strain_under_uniaxial_stress": {"[1 1 0], [1 -1 0], [1 0 -1], [1 0 1]": {"HSE06": 56, "DD-r²SCAN": 55, "r²SCAN": 55}, "[0 1 1]": {"HSE06": 49, "DD-r²SCAN": 48, "r²SCAN": 48}, "[0 1 -1]": {"HSE06": 53, "DD-r²SCAN": 51, "r²SCAN": 51}}}}], "levels": [{"transition": "(0/-2)", "above_the_valence_band_eV": {"HSE06": 0.29, "DD-r²SCAN": 0.24, "r²SCAN": 0.01}, "growth_of_its_distance_from_the_valence_band_meV_per_GPa": {"HSE06": -52, "DD-r²SCAN": -48, "r²SCAN": -50}, "growth_of_its_distance_from_the_conduction_band_meV_per_GPa": {"HSE06": 141, "DD-r²SCAN": 136, "r²SCAN": 135}}], "agreement_of_the_methods": "Each of the defect's volumes and slopes has 3 methods. Of the 15 that aren't close to zero, they agree on every sign, and their range is a median 4% of the largest size. They agree on the order of the charges' volumes.", "series_in_HSE06": {"hydrostatic_pressure": {"volume_change_%": [-1.5, 0.0, 1.5], "pressure_GPa": [1.08, 0.0, -1.0], "band_gap_eV": [1.456, 1.364, 1.272], "charge_0": {"change_in_formation_energy_meV": [-77, 0, 60], "mean_distance_from_Mg_to_its_3_nearest_P_Å": [2.468, 2.475, 2.484], "mean_distance_from_Be_to_its_4_nearest_P_Å": [2.185, 2.198, 2.211]}, "charge_-2": {"change_in_formation_energy_meV": [-184, 0, 171], "mean_distance_from_Be_to_its_4_nearest_P_Å": [2.24, 2.258, 2.275], "mean_distance_from_Mg_to_its_4_nearest_P_Å": [2.525, 2.541, 2.558]}, "(0/-2)_above_the_valence_band_eV": [0.24, 0.293, 0.349]}, "biaxial_strain_on_(0 0 1)_unless_another_is_named": {"strain_%": [-2.0, -1.0, 0.0, 1.0, 2.0], "stress_GPa": [-2.05, -0.99, 0.0, 0.94, 1.82], "volume_change_per_unit_strain": 0.93, "band_gap_eV": [1.398, 1.384, 1.364, 1.24, 1.119], "rise_of_the_valence_top_beyond_its_mean_slope_meV": [75, 36, 0, 66, 127], "what_spin–orbit_coupling_would_add_to_that_rise_meV": [-3, -2, 0, -21, -28], "charge_0": {"plane": ["(1 0 0)", "(1 0 0)", null, "(0 0 1)", "(0 0 1)"], "change_in_formation_energy_meV": [-254, -116, 0, 5, 0], "mean_distance_from_Mg_to_its_3_nearest_P_Å": [2.476, 2.473, 2.475, 2.482, 2.488], "mean_distance_from_Be_to_its_4_nearest_P_Å": [2.196, 2.196, 2.198, 2.209, 2.22]}, "charge_-2": {"plane": ["(0 0 1)", "(0 0 1)", null, "(1 0 0)", "(1 0 0)"], "change_in_formation_energy_meV": [-389, -188, 0, -32, -60], "mean_distance_from_Be_to_its_4_nearest_P_Å": [2.236, 2.246, 2.258, 2.268, 2.278], "mean_distance_from_Mg_to_its_4_nearest_P_Å": [2.523, 2.532, 2.541, 2.552, 2.564]}, "(0/-2)_above_the_valence_band_eV": [0.226, 0.257, 0.293, 0.275, 0.263]}, "uniaxial_stress_along_[1 1 0]_unless_another_is_named": {"strain_%": [-1.0, 0.0, 1.0], "stress_GPa": [-0.97, 0.0, 0.94], "volume_change_per_unit_strain": 0.46, "band_gap_eV": [1.339, 1.364, 1.302], "rise_of_the_valence_top_beyond_its_mean_slope_meV": [51, 0, 32], "what_spin–orbit_coupling_would_add_to_that_rise_meV": [-18, 0, -8], "charge_0": {"direction": ["[0 1 1]", null, "[1 1 0]"], "change_in_formation_energy_meV": [-78, 0, -4], "mean_distance_from_Mg_to_its_3_nearest_P_Å": [2.477, 2.475, 2.482], "mean_distance_from_Be_to_its_4_nearest_P_Å": [2.2, 2.198, 2.203]}, "charge_-2": {"direction": ["[1 1 0]", null, "[0 1 1]"], "change_in_formation_energy_meV": [-161, 0, -17], "mean_distance_from_Be_to_its_4_nearest_P_Å": [2.252, 2.258, 2.262], "mean_distance_from_Mg_to_its_4_nearest_P_Å": [2.537, 2.541, 2.547]}, "(0/-2)_above_the_valence_band_eV": [0.252, 0.293, 0.287]}}, "run_times": ["r²SCAN relaxation and search for lower states of the perfect supercell, in the DFT code (256 atoms): 167 s on 32 vCPUs (AMD EPYC).", "r²SCAN relaxation, in the DFT code, 2 runs (256 atoms): 206 to 337 s each on 16 vCPUs (Intel Xeon 6975P-C).", "HSE06 relaxation and search for lower states of the perfect supercell, in the DFT code (256 atoms): 72 s on one H200.", "HSE06 relaxation and search for lower states, in the DFT code, 2 runs (256 atoms): 81 to 85 s each on one H100.", "HSE06 relaxations and searches for lower states under strain of the perfect supercell, in the DFT code, 5 runs (256 atoms): 112 to 225 s each on one H200.", "HSE06 relaxations and searches for lower states under strain, in the DFT code, 2 runs (256 atoms): 553 to 566 s each on one H100.", "DD-r²SCAN relaxation and search for lower states of the perfect supercell, in the DFT code (256 atoms): 83 s on one H200.", "DD-r²SCAN relaxation and search for lower states, in the DFT code, 2 runs (256 atoms): 102 to 104 s each on one H100.", "r²SCAN relaxation and search for lower states, in the DFT code, 2 runs (256 atoms): 344 to 437 s each on 32 vCPUs (Intel Xeon 6975P-C)."]}